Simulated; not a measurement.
{"subject": "Diffusion of the Si interstitial along the coincidence interface of tetragonal WSi2(110) with Ti-terminated TiN(111)", "series": ["Interstitials diffusing along the coincidence interface of tetragonal WSi2(110) with Ti-terminated TiN(111), in which the moving element changes", "Diffusion of the Si interstitial along interfaces of WSi2 (C11b), in which the liner or cap changes"], "method": "Plane-wave PAW r²SCAN, at a cutoff of 510 eV, with no spin–orbit coupling, zero-point energy, tunnelling or entropy. The periodic cell has 135 sites and one defect, 9.0 Å from its images. Its size is fixed, as are the atoms at its second interface, 13.6 Å away through the WSi2 and 9.6 Å on the other side. The perfect crystal's cell has 81 sites, and meshes that are about as dense. The perfect crystal's lowest form was also relaxed in r²SCAN in a cell of 432 sites. That changes its lowest energy by -0.65 eV in r²SCAN, -0.46 eV in PBEsol and -0.41 eV in RPBE, and the segregation energies count from there. The perfect crystal's barriers are still the smaller cell's. A learned potential proposed the defect's forms and the hops between them, some of several atoms at once, from 4.5 Å into the WSi2, where heights are negative, to 1.0 Å beyond the interface. An optimiser of ours then relaxed on r²SCAN's forces the forms that might be lowest, and the forms and saddles of the lowest routes, aiming at 0.03 eV/Å, on 6 k-points and with a Gaussian smearing of 0.25 eV. Those runs had no spin. Hops in which atoms pass from site to site in a ring round the cell, or that take an antisite about half its width from the rest of the defect, were left out. Each relaxed hop was traced from end to end, in steps that move no atom by more than about 1 Å, so a short one may have no points but its ends and its top. No frequencies were calculated. Each energy is a single point on 35 k-points, with a search for lower electronic states, extrapolated from a smearing of 0.15 eV. There the program solves a few k-points and interpolates to the rest, and the search's trials take a coarser mesh. The other methods are such single points on r²SCAN's deciding structures, on 35 k-points, scaled to their own volume of WSi2: PBEsol (480 eV, lengths × 0.9988) and RPBE (480 eV, lengths × 1.011). Lengths, charges and moments are r²SCAN's. A route is a chain of hops that carries the defect on without end, at least partly along the named direction, and its migration barrier is its highest point over that defect's lowest form. Forms with Si on the other element's site, beside an extra atom of that, were sought too, and a barrier counts from one if it's lowest. Hops to them weren't sought systematically, though any that turned up count, and that atom wasn't followed away. The clean interface has the crystal's composition, and a strongly bound defect may mean that a real one doesn't. Each migration barrier counts from the lowest state in its own cell, so where the interface binds the mover it can have a higher one than the crystal and still carry more.", "known_errors": "In random cases without a gap, a second search, twice as hard and on another potential, changed the easiest direction's value by 0.03 eV on average (2% of the mean value), and by over 0.1 eV in 4 of 32, and the other direction's by 0.02 eV on average (1% of the mean value), and by over 0.1 eV in 3 of 32. In tests, mostly of metals' grain boundaries, a new search in a cell of about twice the area changed the easiest direction's value by 0.15 eV on average (8% of the mean value), and by over 0.1 eV in 7 of 12, and the other direction's by 0.13 eV on average (6% of the mean value), and by over 0.1 eV in 3 of 11. One ordered boundary or interface at 0 K isn't a real one, which is more disordered and has many routes. In MoSi2 and WSi2 a defect's energy can converge slowly with the cell's size. So a weak binding's sign may differ at a lower coverage. ", "lab_check": "This sort missed its lab check, of activation energies along wires' interfaces. Differences between liners or caps were off by 0.39 eV, or 128% of their measured size. Real liners and caps are often amorphous, and ours are crystals.", "clean_interface": {"method": "r²SCAN", "surface_cells_of_wire_and_partner": [4, 9], "angle_between_their_shortest_lattice_vectors_deg": 0.2, "wire_strain_percent": 0, "partner_principal_strains_percent": [1.2, 0.4], "wire_thickness_A": 13.6, "partner_thickness_A": 9.6, "wire_atoms_in_a_full_layer": 12, "wire_atoms_added_at_the_interface": 0, "wires_outer_layers": [{"atoms": 12, "spacing_from_the_partners_first_layer_A": 2.34}], "pairs_across_the_interface": {"Si-N": {"shortest_A": 3.49}, "Si-Ti": {"shortest_A": 2.46, "within_3.25_A": {"pairs_per_nm2": 19.7, "mean_A": 2.66}}, "W-N": {"shortest_A": 3.62}, "W-Ti": {"shortest_A": 2.55, "within_3.86_A": {"pairs_per_nm2": 26.8, "mean_A": 3.32}}}, "work_of_separation_J_m2": 4.49, "work_of_parting_one_layer_within_the_wire_J_m2": 4.3, "found_by": "learned potentials' searches over translations and the number of the wire's formula units, with the lowest forms relaxed in r²SCAN. The orientation and termination were chosen, and the interface was kept sharp."}, "in_the_perfect_crystal": [{"defect": "the Si interstitial", "searched": {"PET-MAD": {"starts": 91, "forms": 2, "paths": 101}, "r²SCAN": {"forms": 1, "paths": 1, "further_tops_looked_at": 4}}, "forms": [{"form": "A", "atoms_between_sites": ["Si"], "Si_atom_farthest_off_a_site": {"neighbours_A": {"Si": [2.17, 2.17, 2.17, 2.17], "W": [2.53, 2.53, 2.53, 2.53]}, "next_atom_beyond_those_A": 3.62, "Voronoi_volume_A3": 10.6, "from_the_nearest_Si_site_A": 1.74}, "host_atoms_well_off_their_sites": 1, "over_the_lowest_form_eV": {"r²SCAN": 0.0}}], "main_hops": [{"hop": 1, "between_forms": ["A", "A"], "atoms_that_move_A": [["Si", 1.36], ["Si", 1.36]], "Si_at_the_top": {"neighbours_A": {"Si": [2.22, 2.23, 2.23, 2.34], "W": [2.41, 2.41, 2.52]}, "next_atom_beyond_those_A": 3.05, "Voronoi_volume_A3": 11.6}, "top_over_its_two_ends_eV": {"r²SCAN": [0.44, 0.44]}, "top_over_the_lowest_form_eV": {"r²SCAN": 0.44}}], "lowest_route_in_any_direction": {"hops_in_a_repeat": 1, "repeat_A": 3.21, "highest_hop": 1, "migration_barrier_eV": {"r²SCAN": 0.44, "PBEsol": 0.43, "RPBE": 0.4}}}], "at_the_interface": [{"defect": "the Si interstitial", "searched": {"PET-MAD": {"starts": 287, "forms": 36, "paths": 1053}, "r²SCAN": {"forms": 7, "paths": 4, "further_tops_looked_at": 67}}, "forms": [{"form": "A", "atoms_between_sites": ["Si", "Si"], "Si_atom_farthest_off_a_site": {"height_A": -0.29, "neighbours_A": {"Si": [2.18, 2.19], "Ti": [2.36, 2.38, 2.46], "W": [2.5, 2.53]}, "next_atom_beyond_those_A": 3.14, "Voronoi_volume_A3": 12.2, "from_the_nearest_Si_site_A": 1.17}, "host_atoms_well_off_their_sites": 2, "over_the_lowest_form_eV": {"r²SCAN": 0.0}}, {"form": "B", "atoms_between_sites": ["Si", "Si"], "Si_atom_farthest_off_a_site": {"height_A": -1.94, "neighbours_A": {"Si": [2.27, 2.29, 2.3, 2.31], "W": [2.41, 2.5, 2.55]}, "next_atom_beyond_those_A": 2.96, "Voronoi_volume_A3": 12.3, "from_the_nearest_Si_site_A": 1.43, "Bader_charge_e": -0.2}, "host_atoms_well_off_their_sites": 2, "over_the_lowest_form_eV": {"r²SCAN": 0.21}}, {"form": "C", "atoms_between_sites": ["Si", "Si", "Si", "Si", "Si", "W"], "Si_atom_farthest_off_a_site": {"height_A": -0.78, "neighbours_A": {"Si": [2.38, 2.48, 2.49, 2.52, 2.6], "W": [2.47], "Ti": [2.48, 2.71, 2.8]}, "next_atom_beyond_those_A": 3.2, "Voronoi_volume_A3": 13.0, "from_the_nearest_Si_site_A": 1.41, "Bader_charge_e": -0.7}, "host_atoms_well_off_their_sites": 6, "over_the_lowest_form_eV": {"r²SCAN": 0.58}}, {"form": "D", "atoms_between_sites": ["Si", "Si", "Si", "Si", "Si", "W"], "Si_atom_farthest_off_a_site": {"height_A": -0.77, "neighbours_A": {"Si": [2.36, 2.46, 2.49, 2.57, 2.6], "Ti": [2.48, 2.71, 2.74], "W": [2.49]}, "next_atom_beyond_those_A": 3.48, "Voronoi_volume_A3": 13.1, "from_the_nearest_Si_site_A": 1.34, "Bader_charge_e": -0.76}, "host_atoms_well_off_their_sites": 6, "over_the_lowest_form_eV": {"r²SCAN": 0.74}}, {"form": "E", "atoms_between_sites": ["Si", "Si", "Si", "Si", "Si", "W"], "Si_atom_farthest_off_a_site": {"height_A": -1.18, "neighbours_A": {"Si": [2.44, 2.44, 2.45, 2.46, 2.69], "W": [2.56, 2.6], "Ti": [2.73, 2.98]}, "next_atom_beyond_those_A": 3.09, "Voronoi_volume_A3": 13.5, "from_the_nearest_Si_site_A": 1.28, "Bader_charge_e": -0.35}, "host_atoms_well_off_their_sites": 6, "over_the_lowest_form_eV": {"r²SCAN": 0.74}}, {"form": "F", "atoms_between_sites": ["Si", "Si", "Si"], "Si_atom_farthest_off_a_site": {"height_A": -1.12, "neighbours_A": {"Si": [2.18, 2.2], "W": [2.31, 2.52, 2.6], "Ti": [2.73]}, "next_atom_beyond_those_A": 2.94, "Voronoi_volume_A3": 14.0, "from_the_nearest_Si_site_A": 1.39}, "host_atoms_well_off_their_sites": 3, "over_the_lowest_form_eV": {"r²SCAN": 0.77}}, {"form": "G", "atoms_between_sites": ["Si", "Si", "Si", "Si", "Si", "W"], "Si_atom_farthest_off_a_site": {"height_A": -0.71, "neighbours_A": {"W": [2.41, 2.41, 2.41, 2.79], "Si": [2.42, 2.42], "Ti": [2.5, 2.74, 2.74]}, "next_atom_beyond_those_A": 3.18, "Voronoi_volume_A3": 13.0, "from_the_nearest_Si_site_A": 1.29, "Bader_charge_e": -0.65}, "host_atoms_well_off_their_sites": 6, "over_the_lowest_form_eV": {"r²SCAN": 1.0}}], "main_hops": [{"hop": 1, "between_forms": ["A", "F"], "atoms_that_move_A": [["Si", 1.48], ["Si", 1.02]], "Si_at_the_top": {"height_A": -1.19, "neighbours_A": {"Si": [2.14, 2.27], "W": [2.31, 2.47, 2.62]}, "next_atom_beyond_those_A": 2.8, "Voronoi_volume_A3": 13.8}, "top_over_its_two_ends_eV": {"r²SCAN": [0.78, 0.01]}, "top_over_the_lowest_form_eV": {"r²SCAN": 0.78}}, {"hop": 2, "between_forms": ["B", "F"], "atoms_that_move_A": [["Si", 1.96], ["Si", 1.01]], "Si_at_the_top": {"height_A": -1.22, "neighbours_A": {"Si": [2.13, 2.34], "W": [2.32, 2.47, 2.65]}, "next_atom_beyond_those_A": 2.81, "Voronoi_volume_A3": 13.7}, "top_over_its_two_ends_eV": {"r²SCAN": [0.67, 0.12]}, "top_over_the_lowest_form_eV": {"r²SCAN": 0.88}}, {"hop": 3, "between_forms": ["A", "A"], "atoms_that_move_A": [["Si", 2.84], ["Si", 1.05], ["Si", 1.05]], "Si_at_the_top": {"height_A": 0.32, "neighbours_A": {"N": [2.18], "Ti": [2.19, 2.22, 2.62, 2.75], "Si": [2.24, 2.39], "W": [2.38]}, "next_atom_beyond_those_A": 3.11, "Voronoi_volume_A3": 11.2, "Bader_charge_e": -0.49}, "top_over_its_two_ends_eV": {"r²SCAN": [0.89, 0.89]}, "top_over_the_lowest_form_eV": {"r²SCAN": 0.89}}, {"hop": 4, "between_forms": ["B", "B"], "atoms_that_move_A": [["Si", 2.42], ["Si", 1.0], ["Si", 1.0]], "Si_at_the_top": {"height_A": -1.68, "neighbours_A": {"Si": [2.12, 2.26, 2.52, 2.53], "W": [2.41, 2.52]}, "next_atom_beyond_those_A": 2.8, "Voronoi_volume_A3": 12.6}, "top_over_its_two_ends_eV": {"r²SCAN": [0.71, 0.71]}, "top_over_the_lowest_form_eV": {"r²SCAN": 0.92}}], "lowest_route_along_[-111]": {"hops_in_a_repeat": 6, "repeat_A": {"[-111]": 4.57, "the normal to [-111]": 7.85}, "highest_hop": 4, "migration_barrier_eV": {"r²SCAN": 0.92, "PBEsol": 0.86, "RPBE": 0.9}}, "lowest_route_along_the_normal_to_[-111]": {"hops_in_a_repeat": 6, "repeat_A": {"[-111]": 4.57, "the normal to [-111]": 7.85}, "highest_hop": 4, "migration_barrier_eV": {"r²SCAN": 0.92, "PBEsol": 0.86, "RPBE": 0.9}}}], "result": {"in the perfect crystal": {"migration_barrier_eV": {"r²SCAN": 0.44, "PBEsol": 0.43, "RPBE": 0.4}}, "along [-111]": {"migration_barrier_eV": {"r²SCAN": 0.92, "PBEsol": 0.86, "RPBE": 0.9}}, "along the normal to [-111]": {"migration_barrier_eV": {"r²SCAN": 0.92, "PBEsol": 0.86, "RPBE": 0.9}}, "segregation_energy_eV_negative_if_bound": {"r²SCAN": -2.45, "PBEsol": -2.59, "RPBE": -2.48}, "easiest_top_over_the_lowest_state_in_the_perfect_crystal_eV": {"r²SCAN": -1.54, "PBEsol": -1.73, "RPBE": -1.58}, "easiest_direction_less_the_perfect_crystal_eV": {"r²SCAN": 0.47, "PBEsol": 0.43, "RPBE": 0.49}, "agreement": "The methods agree on the sign. In r²SCAN, PBEsol and RPBE the migration barrier is higher along the interface. They span 0.06 eV, or 12% of the largest.", "with_the_segregation_energy_counted": {"about": "That difference plus the segregation energy is the change in the activation energy of the flux that this defect carries, while it's dilute and in equilibrium with the perfect crystal. A strongly bound one soon fills its sites, and then gains less. Another defect may carry more.", "easiest_direction_less_the_perfect_crystal_eV": {"r²SCAN": -1.98, "PBEsol": -2.16, "RPBE": -1.98}, "agreement": "The methods agree on the sign. In r²SCAN, PBEsol and RPBE that flux has a lower activation energy along the interface. They span 0.18 eV, or 8% of the largest."}, "log10_rates": {"about": "The common logarithm of (kT/h) exp(−E/kT), per second, with that migration barrier as E. The prefactor is assumed, and entropies and correlation are left out, so it may be off by a few powers of ten. It's for a defect that is already there.", "at_100_C": {"easiest direction": {"r²SCAN": 0.5, "PBEsol": 1.3, "RPBE": 0.7, "spread": 0.8}, "perfect crystal": {"r²SCAN": 6.9, "PBEsol": 7.1, "RPBE": 7.5, "spread": 0.6}}, "at_400_C": {"easiest direction": {"r²SCAN": 6.3, "PBEsol": 6.7, "RPBE": 6.4, "spread": 0.4}, "perfect crystal": {"r²SCAN": 9.9, "PBEsol": 9.9, "RPBE": 10.2, "spread": 0.3}}}}, "structures": {"of": "the Si interstitial, at the interface, relaxed in r²SCAN", "cell_A": [[9.0291, 0.0, 0.0], [4.4596, 7.8509, 0.0], [1.1133, 0.648, 23.2139]], "interface_at_z_A": 11.61, "symbols": "W W W W N N N N N N N N N Ti Ti Ti Ti Ti Ti Ti Ti Ti Si Si Si Si Si Si Si Si W W W W W W W W W W W W W W W W W W W W Ti Ti Ti Ti Ti Ti Ti Ti Ti N N N N N N N N N Ti Ti Ti Ti Ti Ti Ti Ti Ti N N N N N N N N N Ti Ti Ti Ti Ti Ti Ti Ti Ti Si Si Si Si Si Si Si Si Si Si Si Si Si Si Si Si Si Si Si Si Si Si Si Si Si Si Si Si Si Si Si Si Si Si Si Si Si Si Si Si Si", "lowest_form_A": [[2.15, 1.26, 22.36], [6.65, 1.26, 22.34], [4.37, 5.17, 22.34], [8.89, 5.18, 22.28], [10.4, 6.06, 18.76], [7.42, 0.82, 18.83], [8.9, 3.42, 18.77], [4.37, 6.05, 18.83], [1.39, 0.82, 18.82], [2.88, 3.44, 18.83], [7.36, 6.06, 18.77], [4.41, 0.82, 18.83], [5.9, 3.44, 18.82], [8.89, 5.18, 19.73], [10.36, 7.77, 19.97], [7.42, 2.59, 19.98], [11.87, 5.18, 19.97], [13.38, 7.79, 20.06], [10.4, 2.57, 19.94], [5.91, 5.18, 19.98], [7.37, 7.78, 19.94], [4.42, 2.57, 20.03], [4.37, 2.55, 22.5], [11.16, 3.83, 22.22], [8.94, 2.5, 22.19], [6.61, 3.85, 22.22], [6.58, 6.55, 22.19], [13.4, 7.81, 22.52], [11.2, 6.52, 22.19], [8.84, 7.82, 22.22], [6.63, 6.45, 1.32], [11.12, 6.45, 1.35], [4.41, 2.54, 1.36], [8.91, 2.54, 1.32], [7.76, 4.46, 3.58], [3.25, 4.46, 3.58], [5.53, 0.54, 3.59], [1.02, 0.54, 3.59], [8.9, 2.46, 5.84], [4.38, 2.47, 5.84], [11.13, 6.39, 5.82], [6.62, 6.4, 5.82], [1.01, 0.48, 8.09], [5.52, 0.47, 8.08], [3.22, 4.38, 8.06], [7.76, 4.4, 8.05], [6.62, 6.29, 10.31], [11.08, 6.38, 10.28], [4.32, 2.24, 10.35], [8.9, 2.5, 10.37], [4.46, 2.68, 12.9], [5.94, 5.24, 12.93], [7.44, 7.89, 12.76], [7.44, 2.57, 12.88], [8.88, 5.23, 12.68], [10.36, 7.86, 12.79], [10.48, 2.59, 12.78], [11.86, 5.23, 12.92], [13.47, 7.95, 12.82], [5.93, 1.74, 13.97], [7.44, 4.34, 13.98], [8.89, 6.97, 13.93], [8.96, 1.77, 13.99], [10.38, 4.33, 13.95], [11.91, 7.0, 13.97], [2.94, 1.75, 13.96], [4.4, 4.4, 14.01], [5.9, 7.0, 13.97], [4.43, 0.86, 15.14], [5.9, 3.47, 15.19], [7.42, 6.11, 15.12], [7.42, 0.85, 15.18], [8.93, 3.49, 15.13], [10.38, 6.1, 15.12], [1.43, 0.86, 15.16], [2.9, 3.48, 15.18], [4.38, 6.1, 15.2], [10.4, 7.83, 16.39], [7.42, 2.58, 16.4], [8.9, 5.21, 16.36], [13.4, 7.83, 16.4], [10.43, 2.58, 16.39], [11.92, 5.22, 16.39], [7.38, 7.83, 16.38], [4.41, 2.59, 16.42], [5.89, 5.22, 16.39], [8.89, 6.96, 17.58], [5.9, 1.7, 17.67], [7.38, 4.31, 17.58], [11.89, 6.93, 17.63], [8.93, 1.7, 17.62], [10.43, 4.32, 17.58], [5.88, 6.94, 17.63], [2.91, 1.71, 17.65], [4.39, 4.32, 17.67], [8.88, 7.76, 1.31], [2.13, 1.21, 1.37], [13.41, 7.78, 1.38], [6.66, 1.23, 1.32], [6.65, 3.84, 1.27], [4.38, 5.15, 1.31], [11.16, 3.84, 1.31], [8.89, 5.15, 1.27], [10.01, 5.77, 3.58], [7.74, 7.07, 3.57], [5.51, 5.77, 3.57], [12.25, 7.07, 3.59], [7.79, 1.86, 3.58], [5.51, 3.15, 3.59], [3.28, 1.85, 3.59], [10.01, 3.15, 3.57], [11.15, 3.77, 5.82], [8.87, 5.07, 5.84], [6.65, 3.78, 5.81], [4.36, 5.07, 5.82], [13.38, 7.71, 5.84], [6.64, 1.15, 5.85], [8.87, 7.71, 5.84], [2.13, 1.16, 5.84], [3.25, 1.76, 8.13], [10.02, 3.11, 8.13], [7.77, 1.82, 8.12], [5.53, 3.01, 8.06], [5.52, 5.77, 8.01], [12.22, 6.99, 8.06], [10.01, 5.71, 8.06], [7.75, 7.02, 8.12], [8.87, 7.55, 10.5], [2.04, 1.08, 10.52], [13.19, 7.94, 10.12], [6.61, 1.14, 10.54], [6.78, 3.78, 10.78], [4.79, 4.54, 9.9], [11.2, 3.83, 10.54], [8.9, 5.06, 10.16], [4.3, 6.12, 11.32]], "top_of_the_easiest_route_A": [[2.15, 1.26, 22.36], [6.65, 1.26, 22.34], [4.37, 5.17, 22.34], [8.89, 5.18, 22.28], [10.4, 6.06, 18.76], [7.42, 0.82, 18.83], [8.9, 3.42, 18.77], [4.37, 6.05, 18.83], [1.39, 0.82, 18.82], [2.88, 3.44, 18.83], [7.36, 6.06, 18.77], [4.41, 0.82, 18.83], [5.9, 3.44, 18.82], [8.89, 5.18, 19.73], [10.36, 7.77, 19.97], [7.42, 2.59, 19.98], [11.87, 5.18, 19.97], [13.38, 7.79, 20.06], [10.4, 2.57, 19.94], [5.91, 5.18, 19.98], [7.37, 7.78, 19.94], [4.42, 2.57, 20.03], [4.37, 2.55, 22.5], [11.16, 3.83, 22.22], [8.94, 2.5, 22.19], [6.61, 3.85, 22.22], [6.58, 6.55, 22.19], [13.4, 7.81, 22.52], [11.2, 6.52, 22.19], [8.84, 7.82, 22.22], [6.66, 6.51, 1.32], [11.16, 6.5, 1.36], [4.45, 2.6, 1.34], [8.95, 2.59, 1.32], [7.83, 4.57, 3.57], [3.32, 4.57, 3.58], [5.6, 0.64, 3.58], [1.09, 0.64, 3.59], [9.01, 2.62, 5.84], [4.51, 2.64, 5.8], [11.22, 6.54, 5.82], [6.72, 6.55, 5.84], [1.15, 0.68, 8.04], [5.66, 0.68, 8.08], [3.38, 4.61, 8.08], [7.88, 4.6, 8.08], [6.75, 6.61, 10.33], [11.22, 6.54, 10.33], [4.64, 2.72, 10.3], [9.07, 2.62, 10.32], [4.28, 2.49, 12.89], [5.83, 5.09, 12.75], [7.34, 7.72, 12.97], [7.3, 2.56, 12.76], [8.8, 5.12, 12.71], [10.34, 7.79, 12.83], [10.33, 2.58, 12.97], [11.88, 5.14, 12.83], [13.22, 7.68, 12.83], [5.84, 1.67, 13.96], [7.34, 4.27, 13.94], [8.87, 6.86, 13.96], [8.83, 1.65, 13.98], [10.35, 4.33, 13.97], [11.8, 6.87, 14.0], [2.82, 1.64, 14.04], [4.33, 4.26, 13.96], [5.8, 6.86, 13.98], [4.36, 0.79, 15.19], [5.85, 3.41, 15.13], [7.34, 6.0, 15.14], [7.36, 0.81, 15.17], [8.84, 3.42, 15.14], [10.34, 6.02, 15.13], [1.34, 0.79, 15.2], [2.84, 3.4, 15.19], [4.34, 6.0, 15.18], [10.36, 7.79, 16.4], [7.37, 2.54, 16.39], [8.85, 5.16, 16.36], [13.35, 7.77, 16.4], [10.38, 2.54, 16.4], [11.89, 5.17, 16.4], [7.33, 7.78, 16.4], [4.38, 2.55, 16.42], [5.84, 5.16, 16.39], [8.87, 6.94, 17.59], [5.89, 1.69, 17.67], [7.36, 4.28, 17.58], [11.87, 6.92, 17.63], [8.91, 1.68, 17.63], [10.41, 4.29, 17.59], [5.86, 6.92, 17.63], [2.89, 1.69, 17.66], [4.37, 4.29, 17.67], [8.91, 7.82, 1.32], [2.17, 1.27, 1.37], [13.44, 7.83, 1.38], [6.7, 1.28, 1.31], [6.69, 3.9, 1.27], [4.42, 5.2, 1.31], [11.19, 3.9, 1.32], [8.92, 5.2, 1.26], [10.07, 5.87, 3.58], [7.81, 7.17, 3.57], [5.58, 5.88, 3.58], [12.32, 7.18, 3.58], [7.86, 1.96, 3.58], [5.59, 3.26, 3.56], [3.35, 1.96, 3.58], [10.09, 3.26, 3.57], [11.26, 3.94, 5.83], [8.97, 5.23, 5.83], [6.75, 3.94, 5.82], [4.47, 5.23, 5.84], [13.49, 7.86, 5.82], [6.74, 1.32, 5.84], [8.98, 7.86, 5.83], [2.23, 1.31, 5.8], [10.15, 3.3, 8.11], [7.9, 1.99, 8.12], [5.67, 3.31, 8.13], [5.62, 5.91, 8.12], [12.32, 7.18, 7.99], [10.13, 5.91, 8.09], [7.88, 7.22, 8.11], [8.98, 7.9, 10.6], [1.31, 0.78, 11.46], [13.32, 7.78, 10.05], [6.79, 1.26, 10.51], [6.86, 4.0, 10.48], [4.44, 5.3, 10.52], [11.29, 3.93, 10.59], [9.03, 5.27, 10.21], [2.58, 1.52, 9.93], [3.48, 2.04, 7.92]]}, "run_times": ["search for forms and paths on the learned potential PET-MAD (136 atoms): 9,233 s on 16 vCPUs (AMD EPYC).", "r²SCAN relaxations of forms, paths and saddles in the DFT code, 39 runs (82 to 136 atoms): 123 to 3,572 s each on 8 vCPUs (AMD EPYC, Intel Xeon).", "search for forms and paths on the learned potential PET-MAD, 15 runs (82 to 136 atoms): 3 to 2,470 s each on 8 vCPUs (AMD EPYC, Intel Xeon).", "r²SCAN single point, with a search for lower electronic states, in the DFT code, 11 runs (136 atoms): 476 to 1,460 s each on 16 vCPUs (AMD EPYC, AMD EPYC 9755, Intel Xeon, Intel Xeon 6975P-C).", "PBEsol stresses of the perfect crystal, for its lattice, in the DFT code (3 atoms): 22 s on 16 vCPUs (AMD EPYC).", "PBEsol single point, with a search for lower electronic states, in the DFT code, 3 runs (136 atoms): 222 to 533 s each on 16 vCPUs (AMD EPYC, AMD EPYC 9755).", "RPBE stresses of the perfect crystal, for its lattice, in the DFT code (3 atoms): 25 s on 16 vCPUs (AMD EPYC).", "RPBE single point, with a search for lower electronic states, in the DFT code, 3 runs (136 atoms): 239 to 632 s each on 16 vCPUs (AMD EPYC, AMD EPYC 9755, Intel Xeon 6975P-C).", "r²SCAN single point, with a search for lower electronic states, in the DFT code (135 atoms): 47 s on one H200.", "PBEsol single point, with a search for lower electronic states, in the DFT code (135 atoms): 23 s on one H200.", "RPBE single point, with a search for lower electronic states, in the DFT code (135 atoms): 27 s on one H200.", "r²SCAN single point, with a search for lower electronic states, in the DFT code, 5 runs (81 to 82 atoms): 164 to 473 s each on 8 vCPUs (AMD EPYC, Intel Xeon).", "PBEsol single point, with a search for lower electronic states, in the DFT code, 5 runs (81 to 82 atoms): 87 to 266 s each on 8 vCPUs (AMD EPYC, Intel Xeon).", "RPBE single point, with a search for lower electronic states, in the DFT code, 5 runs (81 to 82 atoms): 87 to 230 s each on 8 vCPUs (AMD EPYC, Intel Xeon).", "r²SCAN relaxation (82 atoms): 42 s on 8 vCPUs (AMD EPYC).", "r²SCAN relaxation (433 atoms): 20 s on one H100.", "r²SCAN single point, with a search for lower electronic states, in the DFT code, 2 runs (432 to 433 atoms): 40 to 51 s each on one H100.", "PBEsol single point, with a search for lower electronic states, in the DFT code, 2 runs (432 to 433 atoms): 28 to 29 s each on one H100.", "RPBE single point, with a search for lower electronic states, in the DFT code, 2 runs (432 to 433 atoms): 20 to 31 s each on one H100."]}